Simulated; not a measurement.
{"subject": "Segregation of As to the Σ19 (116)[1-10] symmetric tilt boundary of Mo (bcc)", "series": ["Guests at the Σ19 (116)[1-10] symmetric tilt boundary of Mo (bcc), in which the guest changes", "As at the grain boundaries of Mo (bcc), in which the boundary changes", "As at the Σ19 (116)[1-10] symmetric tilt boundary of bcc metals, in which the host changes"], "method": "Plane-wave PAW r²SCAN, at a cutoff of 450 eV, with no spin–orbit coupling, zero-point energy or entropy. The periodic cell has 108 sites and one guest for every 0.61 nm² of the boundary, 8.2 Å from its images. Its size is fixed, and its second boundary, whose atoms are held, is 14.1 Å away. The learned potential PET-MAD proposed forms at the boundary from 36 starts. r²SCAN relaxed 7 of those forms, mostly the likeliest to be lowest. The perfect crystal, in a cell of 128 sites, was searched likewise. The starts had the guest both on sites and in holes, and an atom that it replaces goes to the perfect crystal. A guest beside a vacancy wasn't tried, and a large one may lie lower there. Relaxations ran to 0.015 eV/Å, looser than the program's default, on 6 k-points with a Gaussian smearing of 0.25 eV. Each energy is a single point on 32 k-points, at a smearing of 0.15 eV, with a search for lower electronic states, extrapolated to no smearing. In those the program solves a few k-points and interpolates to the rest, which isn't its default, and the search's trials take a coarser mesh. The other cells' meshes are about as dense. The other methods are such single points on r²SCAN's lowest structures, scaled to their own volume of Mo: PBEsol (300 eV, lengths × 0.9932) and RPBE (300 eV, lengths × 1.008). Neighbours are an element's atoms up to 1.25 times as far as its nearest. A segregation energy is a form's energy less that of the guest's lowest form in the perfect crystal, so a negative one means that the boundary binds it. Whether the guest would dissolve or precipitate isn't tested.", "known_errors": "In our tests on 14 cases in metals, twice the area moved the lowest segregation energy by 0.04 eV on average (6% of the mean size, and at most 0.20 eV), and the change in the work of separation by 0.05 eV on average (5% of the mean size, and at most 0.39 eV). Harder searches on other potentials found a form over 0.05 eV lower, in the bulk or at the boundary, in none of 40 random cases, and on the faces in 1 of 40.", "lab_check": "This sort missed its lab check, of segregation energies in metals. Differences between guests' enthalpies in one metal were off by 0.43 eV, or 139% of their measured size. The median of three of our higher-energy boundaries stood for a polycrystal. Ours is the lowest site's energy at 0 K, while a measurement is made hot, and averages over many sites.", "clean_boundary": {"method": "r²SCAN", "crystal": "bcc", "sigma": 19, "disorientation_deg": 26.53, "energy_J_m2": 2.155, "excess_volume_A": 0.3, "work_of_separation_J_m2": 4.65, "roomiest_hole_radius_A": 2.23, "roomiest_hole_radius_in_the_bulk_A": 1.76, "repeat_in_coincidence_cells": 1, "found_by": "A search of 2,052 trials on interatomic potentials, ranked by the learned PET-MAD, varied the grains' slide, the boundary's number of atoms and its repeat, at the crystal's composition. r²SCAN relaxed the lowest candidates, and this is the lowest of those that ended soundly, or the simplest that ties with it. Another form lies within 3% of its energy."}, "in_the_perfect_crystal": [{"form": "in place of Mo", "r²SCAN": {"site_without_the_guest": {"neighbours": "14 Mo at a mean 2.91 Å", "Voronoi_volume_A3": 15.6}, "guest_to_neighbours_A": {"Mo": [2.75, 2.75, 2.75, 2.75, 2.75, 2.75, 2.75, 2.75, 3.14, 3.14, 3.14, 3.14, 3.14, 3.14]}, "guest_Voronoi_volume_A3": 15.9, "largest_move_of_the_host_A": 0.02, "guest_Bader_charge_e": -0.84}}], "at_the_boundary": [{"form": "in place of Mo, 0.5 Å from the plane (the tightest site)", "such_places_per_nm2": 3.27, "r²SCAN": {"site_without_the_guest": {"neighbours": "11 Mo at a mean 2.75 Å", "Voronoi_volume_A3": 14.7}, "guest_to_neighbours_A": {"Mo": [2.56, 2.58, 2.6, 2.61, 2.61, 2.63, 2.63, 2.76, 2.8, 3.18, 3.18]}, "guest_Voronoi_volume_A3": 14.4, "largest_move_of_the_host_A": 0.08, "guest_Bader_charge_e": -1.0, "segregation_energy_eV": -1.87}}, {"form": "interstitial, 0.5 Å from the plane", "such_places_per_nm2": 6.54, "r²SCAN": {"nearest_site_of_the_clean_cell_A": 1.52, "guest_to_neighbours_A": {"Mo": [2.51, 2.53, 2.55, 2.59, 2.62, 2.63, 2.68]}, "guest_Voronoi_volume_A3": 15.9, "largest_move_of_the_host_A": 1.2, "guest_Bader_charge_e": -0.91, "segregation_energy_eV": -1.77}}, {"form": "in place of Mo, 0.9 Å from the plane", "such_places_per_nm2": 3.27, "r²SCAN": {"site_without_the_guest": {"neighbours": "11 Mo at a mean 2.79 Å", "Voronoi_volume_A3": 15.7}, "guest_to_neighbours_A": {"Mo": [2.56, 2.6, 2.6, 2.62, 2.63, 2.63, 2.69, 2.73, 2.82, 3.19, 3.19]}, "guest_Voronoi_volume_A3": 14.8, "largest_move_of_the_host_A": 0.23, "guest_Bader_charge_e": -0.98, "segregation_energy_eV": -1.7}}, {"form": "interstitial, 0.9 Å from the plane", "such_places_per_nm2": 3.27, "r²SCAN": {"nearest_site_of_the_clean_cell_A": 1.93, "guest_to_neighbours_A": {"Mo": [2.39, 2.48, 2.5, 2.57, 2.57, 2.6, 2.64, 2.89]}, "guest_Voronoi_volume_A3": 14.8, "largest_move_of_the_host_A": 0.47, "guest_Bader_charge_e": -0.95, "segregation_energy_eV": -1.1}}, {"form": "in place of Mo, 0.8 Å from the plane", "such_places_per_nm2": 3.27, "r²SCAN": {"site_without_the_guest": {"neighbours": "10 Mo at a mean 2.84 Å", "Voronoi_volume_A3": 16.5}, "guest_off_that_site_A": 0.7, "guest_to_neighbours_A": {"Mo": [2.57, 2.62, 2.64, 2.66, 2.66, 2.69, 2.69, 3.08, 3.14, 3.14]}, "guest_Voronoi_volume_A3": 16.4, "largest_move_of_the_host_A": 0.38, "guest_Bader_charge_e": -0.9, "segregation_energy_eV": -0.95}}, {"form": "in place of Mo, 1.0 Å from the plane (the roomiest site)", "such_places_per_nm2": 3.27, "r²SCAN": {"site_without_the_guest": {"neighbours": "11 Mo at a mean 2.99 Å", "Voronoi_volume_A3": 19.6}, "guest_off_that_site_A": 0.46, "guest_to_neighbours_A": {"Mo": [2.6, 2.63, 2.67, 2.94, 2.95, 2.99, 2.99, 3.2, 3.2]}, "guest_Voronoi_volume_A3": 19.4, "largest_move_of_the_host_A": 0.28, "guest_Bader_charge_e": -0.75, "segregation_energy_eV": -0.74}}], "lowest_form": {"segregation_energy_eV": {"r²SCAN": -1.87, "PBEsol": -1.72, "RPBE": -1.67}, "agreement": "The methods agree on the sign. In r²SCAN, PBEsol and RPBE the boundary binds the guest. They span 0.20 eV, or 11% of the largest."}, "cohesion": {"method": "The cell is parted at the weakest cut that was found for the clean boundary (others may be as weak) by 13 Å of vacuum, with a dipole correction, and relaxed. The change in the work of separation is the guest's energy on the faces less that in its lowest form at the boundary (Rice and Wang's measure), so a positive one strengthens it and a negative one embrittles it. This is ideal brittle parting, with no plasticity, and it matters only as far as the guest gathers there. r²SCAN relaxed 3 of the potential's forms on the faces. Some places that would also draw an added Mo atom out of the perfect crystal aren't counted for an added guest.", "lab_check": "This sort passed its lab check, of the sign of a guest's effect on cohesion in metals. Most of those measurements are loose, and the size of the change is unchecked.", "with_the_guest_in_its_lowest_form_on_or_just_under_either_face": {"form": "added, 0.9 Å beyond the outermost plane of a face", "r²SCAN": {"guest_to_neighbours_A": {"Mo": [2.58, 2.6, 2.6, 2.66, 2.77]}, "largest_move_of_the_host_A": 0.13, "guest_Bader_charge_e": -0.89, "change_in_work_function_eV": 0.46, "segregation_energy_eV": -3.42}, "change_in_work_of_separation_eV_per_guest": {"r²SCAN": -1.56, "PBEsol": -1.36, "RPBE": -1.49}, "at_this_coverage": {"r²SCAN": {"J_m2": -0.41, "percent_of_the_clean_work": -8.8}}, "agreement": "The methods agree on the sign. In r²SCAN, PBEsol and RPBE it lowers the work of separation of the boundary. They span 0.20 eV, or 13% of the largest."}, "with_the_guest_left_where_that_cut_finds_it": {"form": "in place of Mo, in the outermost plane of a face", "r²SCAN": {"site_without_the_guest": {"neighbours": "5 Mo at a mean 2.65 Å"}, "guest_to_neighbours_A": {"Mo": [2.63, 2.63, 2.64, 2.64, 2.9, 3.15, 3.15]}, "largest_move_of_the_host_A": 0.09, "guest_Bader_charge_e": -0.85, "change_in_work_function_eV": 0.06, "segregation_energy_eV": -3.2}, "change_in_work_of_separation_eV_per_guest": {"r²SCAN": -1.33, "PBEsol": -1.19, "RPBE": -1.28}, "at_this_coverage": {"r²SCAN": {"J_m2": -0.35, "percent_of_the_clean_work": -7.5}}, "agreement": "The methods agree on the sign. In r²SCAN, PBEsol and RPBE it lowers the work of this parting, which isn't the easiest. They span 0.14 eV, or 11% of the largest."}}, "structure": {"about": "The lowest form at the boundary, relaxed in r²SCAN, in Å, from the guest outwards. The boundary is normal to z.", "cell": [[4.456, 6.867, 0.0], [-4.456, 6.867, 0.0], [0.0, 0.0, 28.196]], "atoms": "As 0.00 0.00 0.00; Mo 0.00 -1.97 1.64; Mo 0.00 2.54 0.46; Mo 0.00 -2.08 -1.55; Mo -2.21 0.21 -1.36; Mo 2.21 0.22 -1.36; Mo 2.24 0.25 1.35; Mo -2.24 0.26 1.35; Mo 0.00 0.57 -2.70; Mo 0.00 0.64 2.72; Mo -2.24 -2.25 0.00; Mo 2.24 -2.25 0.00; Mo -2.24 2.73 -2.09; Mo 2.24 2.73 -2.10; Mo 2.24 2.79 2.10; Mo -2.24 2.79 2.10; Mo 2.23 -1.67 -3.16; Mo -2.23 -1.67 -3.16; Mo 2.23 -1.58 3.21; Mo -2.23 -1.58 3.21; Mo 0.00 -4.37 0.48; Mo 0.00 3.05 -3.64; Mo 0.00 3.14 3.69; Mo 0.00 -1.28 -4.69; Mo 2.22 0.92 -4.24; Mo -2.22 0.92 -4.24; Mo 0.00 -1.20 4.75; Mo -2.22 0.99 4.27; Mo 2.22 0.99 4.27; Mo 0.00 4.77 -1.58; Mo 0.00 4.89 1.69; Mo 0.00 -3.73 3.69; Mo 0.00 -3.81 -3.64; Mo 0.00 1.25 -5.73; Mo 0.00 1.33 5.76; Mo -2.23 -3.37 5.23; Mo 2.23 -3.37 5.23; Mo -2.23 3.41 -5.21; Mo 2.23 3.41 -5.21; Mo 2.22 -0.93 -6.24; Mo -2.22 -0.93 -6.24; Mo 2.22 -0.83 6.29; Mo -2.22 -0.83 6.29; Mo 0.00 6.78 -0.03; Mo 0.00 -6.22 2.79; Mo 0.00 -6.30 -2.77; Mo 0.00 5.58 -4.69; Mo 0.00 5.67 4.75; Mo 0.00 -3.01 6.78; Mo 0.00 -3.11 -6.73; Mo 0.00 3.76 -6.73; Mo -2.23 1.61 -7.28; Mo 2.23 1.61 -7.28; Mo 0.00 -0.57 -7.77; Mo 0.00 3.86 6.78; Mo 0.00 -0.47 7.82; Mo -2.23 1.71 7.33; Mo 2.23 1.71 7.33; Mo 0.00 -5.53 5.78; Mo 0.00 -5.62 -5.75; Mo 2.23 -2.74 -8.28; Mo -2.23 -2.74 -8.28; Mo -2.23 -2.64 8.32; Mo 2.23 -2.64 8.32; Mo 0.00 1.97 -8.83; Mo 0.00 2.06 8.85; Mo -2.23 -0.20 -9.32; Mo 2.23 -0.20 -9.32; Mo -2.23 -0.10 9.38; Mo 2.23 -0.10 9.38; Mo 0.00 6.30 -7.78; Mo 0.00 -2.30 9.81; Mo 0.00 -4.81 8.85; Mo 0.00 -2.39 -9.79; Mo 0.00 -4.90 -8.83; Mo 0.00 6.40 7.82; Mo 0.00 4.48 -9.79; Mo 0.00 4.56 9.81; Mo -2.23 2.32 -10.37; Mo 2.23 2.32 -10.37; Mo 0.00 0.16 -10.86; Mo 0.00 0.29 10.90; Mo -2.23 2.42 10.43; Mo 2.23 2.42 10.43; Mo 2.23 -2.05 -11.28; Mo -2.23 -2.05 -11.28; Mo -2.23 -1.95 11.31; Mo 2.23 -1.96 11.31; Mo 0.00 2.67 -11.96; Mo 0.00 2.76 11.98; Mo 2.23 0.57 -12.40; Mo -2.23 0.57 -12.40; Mo 0.00 -4.11 11.98; Mo 0.00 -4.19 -11.96; Mo 0.00 -6.58 10.90; Mo 2.23 0.71 12.52; Mo -2.23 0.71 12.52; Mo 0.00 -6.70 -10.86; Mo 0.00 -1.59 12.70; Mo 0.00 -1.69 -12.74; Mo 0.00 5.27 12.70; Mo 0.00 5.18 -12.74; Mo 2.23 2.97 -13.58; Mo -2.23 2.97 -13.58; Mo 0.00 0.85 14.09; Mo 2.23 -1.33 14.08; Mo -2.23 -1.33 14.08; Mo 0.00 -6.02 14.09"}, "run_times": ["relaxations with the learned potential PET-MAD, which propose the guest's sites, 3 runs (108 to 128 atoms): 72 to 173 s each on 16 vCPUs (AMD EPYC).", "r²SCAN relaxation, 23 runs (108 to 129 atoms): 177 to 1,923 s each on 8 vCPUs (AMD EPYC, AMD EPYC 9755, Intel Xeon, Intel Xeon Platinum 8488C).", "r²SCAN single point, with a search for lower electronic states, in the DFT code, 9 runs (108 to 128 atoms): 340 to 1,048 s each on 16 vCPUs (AMD EPYC, AMD EPYC 9755, Intel Xeon, Intel Xeon 6975P-C).", "PBEsol stresses of the perfect crystal, for its lattice, in the DFT code (1 atoms): 5 s on 16 vCPUs (AMD EPYC).", "PBEsol single point, with a search for lower electronic states, in the DFT code, 2 runs (128 atoms): 144 to 219 s each on 16 vCPUs (AMD EPYC).", "RPBE stresses of the perfect crystal, for its lattice, in the DFT code (1 atoms): 4 s on 16 vCPUs (AMD EPYC).", "RPBE single point, with a search for lower electronic states, in the DFT code, 2 runs (128 atoms): 100 to 532 s each on 16 vCPUs (AMD EPYC, Intel Xeon).", "PBEsol single point, with a search for lower electronic states, in the DFT code, 5 runs (108 to 109 atoms): 477 to 1,079 s each on 8 vCPUs (AMD EPYC, AMD EPYC 9755, Intel Xeon).", "RPBE single point, with a search for lower electronic states, in the DFT code, 5 runs (108 to 109 atoms): 604 to 1,126 s each on 8 vCPUs (AMD EPYC, AMD EPYC 9755, Intel Xeon).", "r²SCAN single point, with a search for lower electronic states, in the DFT code (108 atoms): 53 s on one H200.", "r²SCAN single point, with a search for lower electronic states, in the DFT code, 2 runs (108 to 109 atoms): 58 s each on one H100."]}